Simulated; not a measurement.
{"material": "I4₁/amd BaCu₂O₂(112) on I4/mmm Tb₂O₂Te(101)", "family": "junctions of semiconductors and insulators", "design": {"substrate": "Tb2O2Te", "film": "BaCu2O2", "fit": 1}, "method": "One abrupt interface between two stoichiometric slabs in vacuum, at 0 K, with the film strained to the substrate. Indices are on the axes of each space group's standard setting. Each crystal was relaxed beforehand in r²SCAN+rVV10 in VASP. The learned potential PET-MAD ranked its faces and endings, and with D3 chose the arrangement, and but for magnetic metals and some other magnets set the film's thinning and inner displacements and each slab's far face, which DFT holds as they are. r²SCAN+rVV10 in our DFT code (PAW, 480 eV, dipole correction) relaxed up to 6 Å on each side of the interface, and the same atoms of each slab alone, for up to three pairs of endings. The values are those of the pair with the highest work of separation less the cost of its two cuts, which is the potential's less what the bare slabs gain in DFT. Band edges are those of the unstrained bulk crystals in HSE06, plus any spin–orbit shift from r²SCAN in VASP, lined up by the atoms' potentials in each slab's middle, and followed to the interface along any field there.", "check_against_measurements": {"summary": "The valence offsets were compared with published measurements on 103 pairs, whatever face was measured, and the conduction offsets on 40, many of them derived from measured gaps. They were 0.91 and 0.93 eV off (root mean square). Half of the valence offsets were within 0.38 eV, but 19 missed by over 1 eV, and the worst by 3.9 eV. Sorted afterwards, those with a face that is said to be made neutral by a partly filled plane, or with a warning of a field, did no better than predicting no change, and those with a gap of over 6 eV were about 1.2 eV off. The work and the dipole are unchecked. About a fifth of the library was added after this comparison: most of its magnets, ordered alloys and semimetals, every crystal of over 24 atoms, and those with Pr, Nd or a noble gas.", "properties": {"valence offset": {"bar": "missed, with a mean error in a change of 0.92 eV, against a bar of 0.35 and 1.76 for predicting no change", "least_change_taken_as_resolved": "0.95 eV"}, "conduction offset": {"bar": "missed, with a mean error in a change of 0.70 eV, against a bar of 0.35 and 1.42 for predicting no change", "least_change_taken_as_resolved": "0.95 eV"}}}, "known_limit": "Where our DFT code holds a lanthanide's 4f shell in the core, it uses pslibrary's PAW files with an added f projector. That projector was set by agreement with VASP, so a repeat in VASP isn't wholly independent. Our DFT code often warns that a k-mesh, which is shifted off Γ, lacks the crystal's symmetry. For 107 bulk crystals with that warning, the HSE06 gaps were within 0.1 eV of VASP's. Its effect on the slabs is untested.", "warnings": ["The 4f electrons of Tb are held in the core, as for a trivalent atom, by pslibrary's PAW files with an added f projector that was set by agreement with VASP.", "Nothing tests how far the two crystals would react in time, or whether this interface could be grown. Other faces, endings or oxygen contents can give very different values."], "caution": "Some of these results are doubtful; see the notes after them.", "substrate": {"formula": "Tb2O2Te", "space_group": "I4/mmm", "lattice_lengths_A": [3.917, 3.917, 12.436], "face": "(101)", "cells_in_the_ending": 1, "outer_planes_before_relaxing": "Tb, O at 0.3 Å, Te at 1.3 Å, O at 2.2 Å", "on_the_relaxed_bare_face": "each element's outermost atom lies at a depth of 0.0 Å for Tb, 0.0 Å for O and 1.0 Å for Te", "hse06_gap_eV": 1.76, "r2scan_rvv10_gap_without_spin_orbit_coupling_eV": 1.54, "spin_orbit_coupling_included": true, "bare_ionisation_energy_eV": 3.24, "bare_electron_affinity_eV": 1.48}, "film": {"formula": "BaCu2O2", "space_group": "I4_1/amd", "lattice_lengths_A": [5.693, 5.693, 10.027], "face": "(112)", "cells_in_the_ending": 1, "outer_planes_before_relaxing": "CuO₂, Ba₂Cu₂ at 1.6 Å (the cut goes through a plane of Cu₂O₄, and leaves it partly filled, with CuO₂)", "on_the_relaxed_bare_face": "each element's outermost atom lies at a depth of 0.0 Å for Cu, 0.0 Å for O and 1.2 Å for Ba", "note": "The lattice lengths are the unstrained crystal's, and the bare levels the strained film's.", "hse06_gap_eV": 2.58, "r2scan_rvv10_gap_without_spin_orbit_coupling_eV": 1.58, "spin_orbit_coupling_included": true, "bare_ionisation_energy_eV": 5.71, "bare_electron_affinity_eV": 3.13}, "fit": "2 cells of BaCu₂O₂(112) on 4 of Tb₂O₂Te(101), with [1-10] along [010], in 102.1 Å² and 240 atoms; the film is strained by +1.4% and −2.7% in the plane and +0.7% along its normal", "values": {"valence_offset_eV": -1.01, "conduction_offset_eV": -0.19, "work_of_separation_J_per_m2": 1.13, "shortest_distance_across_A": 1.95, "interface_dipole_eV": 1.46, "alignment": "staggered (type II), with the lower conduction edge in BaCu₂O₂ and the higher valence edge in Tb₂O₂Te"}, "standard_errors": {}, "definitions": {"valence_offset_eV": "The film's valence edge less the substrate's.", "conduction_offset_eV": "The film's conduction edge less the substrate's.", "work_of_separation_J_per_m2": "The energy to part the interface into two relaxed slabs, with the film still strained.", "shortest_distance_across_A": "The shortest distance between an atom of the substrate and one of the film.", "interface_dipole_eV": "How far joining raises the film's levels against the substrate's, from where a common vacuum level puts them."}, "search": ["the learned potential PET-MAD, with D3's dispersion, relaxed 32 placings, and has a work of separation of 1.18 J/m² for this one", "Tb₂O₂Te ends, before relaxing and in one cell of its face, in Tb, O at 0.3 Å, Te at 1.3 Å, O at 2.2 Å", "BaCu₂O₂ ends, before relaxing and in one cell of its face, in CuO₂, Ba₂Cu₂ at 1.6 Å (the cut goes through a plane of Cu₂O₄, and leaves it partly filled, with CuO₂)", "the potential has no spin, and was given Y in place of Tb"], "other_endings": [], "bonding": "shortest distance across 1.95 Å (Cu–O, the film's atom first); contacts within 1.17 times their covalent radii and 0.7 Å of both atoms' shortest: Cu–O 1.0 per nm² at 1.95 Å, O–Tb 3.9 per nm² at 2.11–2.39 Å, Ba–O 2.0 per nm² at 2.73–2.93 Å, Cu–Te 1.0 per nm² at 2.79 Å, Ba–Te 1.0 per nm² at 3.63 Å", "structure": {"cell_A": [[-7.834, 0.0, 0.0], [0.0, -13.038, 0.0], [0.0, 0.0, 56.0]], "symbols": "Tb O Te O Tb Tb O Te O Tb Tb O Te O Tb Tb O Te O Tb Tb O Te O Tb Tb O Te O Tb Tb O Te O Tb Tb O Te O Tb Tb O Te O Tb Tb O Te O Tb Tb O Te O Tb Tb O Te O Tb Tb O Te O Tb Tb O Te O Tb Tb O Te O Tb Tb O Te O Tb Tb O Te O Tb Tb O Te O Tb Tb O Te O Tb Tb O Te O Tb Tb O Te O Tb Tb O Te O Tb Tb O Te O Tb Tb O Te O Tb O Cu O Ba Ba Cu Cu O O Cu Cu O O Ba Ba Cu Cu O O Cu Cu O O Ba Ba Cu Cu O O Cu Cu O O Ba Ba Cu Cu O O Cu Cu O O Ba Ba Cu Cu O O Cu Cu O O Ba Ba Cu Cu O Cu O O Cu O Ba Ba Cu Cu O O Cu Cu O O Ba Ba Cu Cu O O Cu Cu O O Ba Ba Cu Cu O O Cu Cu O O Ba Ba Cu Cu O O Cu Cu O O Ba Ba Cu Cu O O Cu Cu O O Ba Ba Cu Cu O Cu O", "substrate_atoms": 120, "positions_from_the_learned_potential_A": [[-5.87, -4.95, 7.44], [-3.92, -3.99, 7.44], [-5.88, -0.76, 8.41], [-5.88, -4.24, 9.41], [-3.92, -3.19, 9.6], [-5.88, -5.87, 10.94], [-3.92, -4.78, 11.22], [-5.88, -1.81, 12.14], [-5.88, -5.37, 13.07], [-3.92, -4.32, 13.4], [-3.92, -0.48, 14.61], [-3.92, -5.95, 14.94], [-5.88, -2.99, 15.88], [-3.92, -0.02, 16.81], [-3.92, -5.5, 17.14], [-3.92, -1.66, 18.35], [-5.88, -0.61, 18.68], [-5.88, -4.17, 19.61], [-3.92, -1.2, 20.55], [-5.88, -0.15, 20.87], [-3.92, -2.83, 22.08], [-5.88, -1.79, 22.41], [-5.9, -5.31, 23.27], [-3.93, -2.39, 24.28], [-5.88, -1.32, 24.58], [-3.93, -3.97, 25.9], [-5.9, -2.93, 26.13], [-5.82, -6.39, 26.87], [-3.9, -3.32, 28.16], [-5.86, -2.32, 28.26], [-1.96, -4.95, 7.44], [-7.83, -3.99, 7.44], [-1.96, -0.76, 8.41], [-1.96, -4.24, 9.41], [-0.0, -3.19, 9.6], [-1.96, -5.87, 10.94], [-7.83, -4.78, 11.22], [-1.96, -1.81, 12.14], [-1.96, -5.37, 13.07], [-7.83, -4.32, 13.4], [-0.0, -0.48, 14.61], [-7.83, -5.95, 14.94], [-1.96, -2.99, 15.88], [-7.83, -0.02, 16.81], [-7.83, -5.5, 17.14], [-0.0, -1.66, 18.35], [-1.96, -0.61, 18.68], [-1.96, -4.17, 19.61], [-7.83, -1.2, 20.55], [-1.96, -0.15, 20.87], [-0.0, -2.83, 22.08], [-1.96, -1.79, 22.41], [-1.97, -5.36, 23.41], [-7.83, -2.38, 24.26], [-1.97, -1.32, 24.56], [-7.82, -3.98, 25.82], [-1.94, -2.98, 26.03], [-1.91, -6.31, 27.37], [-0.0, -3.48, 28.25], [-1.97, -2.2, 28.09], [-3.92, -11.46, 7.44], [-1.96, -10.51, 7.44], [-3.92, -7.28, 8.41], [-3.92, -10.75, 9.41], [-1.96, -9.71, 9.6], [-3.92, -12.39, 10.94], [-1.96, -11.3, 11.22], [-3.92, -8.33, 12.14], [-3.92, -11.88, 13.07], [-1.96, -10.84, 13.4], [-1.96, -7.0, 14.61], [-1.96, -12.47, 14.94], [-3.92, -9.51, 15.88], [-1.96, -6.54, 16.81], [-1.96, -12.02, 17.14], [-1.96, -8.18, 18.35], [-3.92, -7.13, 18.68], [-3.92, -10.68, 19.61], [-1.96, -7.72, 20.55], [-3.92, -6.67, 20.87], [-1.96, -9.35, 22.08], [-3.92, -8.31, 22.41], [-3.9, -11.84, 23.32], [-1.94, -8.87, 24.29], [-3.92, -7.79, 24.53], [-1.96, -10.44, 25.92], [-3.89, -9.38, 26.06], [-3.99, -12.97, 27.03], [-2.1, -9.79, 28.16], [-3.94, -8.63, 28.04], [-7.83, -11.46, 7.44], [-5.88, -10.51, 7.44], [-0.0, -7.28, 8.41], [-7.83, -10.75, 9.41], [-5.88, -9.71, 9.6], [-7.83, -12.39, 10.94], [-5.88, -11.3, 11.22], [-7.83, -8.33, 12.14], [-7.83, -11.88, 13.07], [-5.88, -10.84, 13.4], [-5.88, -7.0, 14.61], [-5.88, -12.47, 14.94], [-7.83, -9.51, 15.88], [-5.88, -6.54, 16.81], [-5.88, -12.02, 17.14], [-5.88, -8.18, 18.35], [-7.83, -7.13, 18.68], [-7.83, -10.68, 19.61], [-5.88, -7.72, 20.55], [-7.83, -6.67, 20.87], [-5.88, -9.35, 22.08], [-7.83, -8.31, 22.41], [-7.82, -11.84, 23.33], [-5.88, -8.89, 24.27], [-7.82, -7.84, 24.58], [-5.85, -10.45, 25.89], [-0.0, -9.45, 26.16], [-0.08, -12.95, 27.03], [-5.75, -9.75, 27.98], [-7.74, -8.91, 28.31], [-4.46, -6.11, 48.42], [-3.26, -11.32, 48.56], [-2.3, -9.81, 48.48], [-4.05, -8.29, 47.39], [-6.29, -11.69, 47.1], [-2.13, -5.8, 46.8], [-1.3, -10.09, 47.04], [-0.43, -10.27, 45.45], [-2.53, -7.03, 45.46], [-7.26, -8.75, 45.47], [-3.75, -5.63, 45.04], [-6.37, -7.17, 45.53], [-4.53, -10.46, 45.4], [-0.55, -5.87, 43.93], [-2.56, -9.12, 43.95], [-5.54, -10.64, 43.91], [-5.43, -7.4, 43.97], [-4.57, -7.68, 42.36], [-6.5, -10.98, 42.4], [-3.55, -6.16, 42.34], [-7.46, -9.42, 42.33], [-2.51, -11.17, 42.31], [-0.59, -7.87, 42.26], [-4.52, -9.78, 40.76], [-6.49, -6.51, 40.74], [-1.59, -8.14, 40.75], [-1.59, -11.41, 40.76], [-0.65, -11.65, 39.2], [-2.59, -8.42, 39.24], [-7.47, -10.13, 39.18], [-3.55, -6.87, 39.16], [-6.43, -8.62, 39.15], [-4.51, -11.83, 39.1], [-0.6, -7.23, 37.6], [-2.57, -10.47, 37.58], [-5.51, -5.59, 37.59], [-5.51, -8.85, 37.59], [-4.57, -9.09, 36.04], [-6.5, -5.86, 36.07], [-3.55, -7.57, 36.02], [-7.46, -10.83, 36.0], [-2.51, -6.06, 35.99], [-0.59, -9.28, 35.94], [-4.33, -11.12, 34.17], [-6.45, -7.96, 34.52], [-1.78, -9.14, 34.55], [-1.56, -6.3, 34.49], [-0.45, -6.53, 33.1], [-2.86, -9.28, 33.05], [-7.51, -11.39, 33.27], [-3.75, -7.79, 32.53], [-6.41, -9.92, 32.96], [-4.5, -6.26, 31.94], [-0.84, -8.44, 31.63], [-2.38, -11.98, 30.0], [-5.87, -6.72, 30.78], [-6.55, -10.5, 31.22], [-7.36, -7.1, 29.79], [-7.53, -5.27, 29.02], [-7.8, -10.55, 29.84], [-4.46, -12.63, 48.42], [-3.26, -4.81, 48.56], [-2.3, -3.29, 48.48], [-4.05, -1.77, 47.39], [-6.29, -5.17, 47.1], [-2.13, -12.32, 46.8], [-1.3, -3.57, 47.04], [-0.43, -3.75, 45.45], [-2.53, -0.51, 45.46], [-7.26, -2.23, 45.47], [-3.75, -12.14, 45.04], [-6.37, -0.65, 45.53], [-4.53, -3.94, 45.4], [-0.55, -12.39, 43.93], [-2.56, -2.6, 43.95], [-5.54, -4.13, 43.91], [-5.43, -0.88, 43.97], [-4.57, -1.16, 42.36], [-6.5, -4.46, 42.4], [-3.55, -12.68, 42.34], [-7.46, -2.9, 42.33], [-2.51, -4.65, 42.31], [-0.59, -1.35, 42.26], [-4.52, -3.26, 40.76], [-6.49, -13.03, 40.74], [-1.59, -1.62, 40.75], [-1.59, -4.89, 40.76], [-0.65, -5.13, 39.2], [-2.59, -1.9, 39.24], [-7.47, -3.61, 39.18], [-3.55, -0.35, 39.16], [-6.43, -2.1, 39.15], [-4.51, -5.32, 39.1], [-0.6, -0.71, 37.6], [-2.57, -3.95, 37.58], [-5.51, -12.11, 37.59], [-5.51, -2.34, 37.59], [-4.57, -2.57, 36.04], [-6.5, -12.38, 36.07], [-3.55, -1.05, 36.02], [-7.46, -4.31, 36.0], [-2.51, -12.58, 35.99], [-0.59, -2.76, 35.94], [-4.45, -4.66, 34.26], [-6.38, -1.4, 34.49], [-1.56, -3.04, 34.39], [-1.55, -12.87, 34.48], [-0.42, -0.0, 33.1], [-2.61, -3.26, 32.89], [-7.55, -4.86, 33.14], [-3.31, -1.54, 32.8], [-6.33, -3.52, 32.74], [-4.02, -12.94, 32.47], [-0.34, -1.91, 31.51], [-3.21, -4.45, 30.54], [-5.18, -0.37, 31.2], [-6.43, -4.39, 31.03], [-6.31, -0.94, 29.92], [-6.95, -12.23, 29.51], [-2.19, -1.47, 30.03]], "relaxed_positions_A": [[-5.87, -4.95, 7.44], [-3.92, -3.99, 7.44], [-5.88, -0.76, 8.41], [-5.88, -4.24, 9.41], [-3.92, -3.19, 9.6], [-5.88, -5.87, 10.94], [-3.92, -4.78, 11.22], [-5.88, -1.81, 12.14], [-5.88, -5.37, 13.07], [-3.92, -4.32, 13.4], [-3.92, -0.48, 14.61], [-3.92, -5.95, 14.94], [-5.88, -2.99, 15.88], [-3.92, -0.02, 16.81], [-3.92, -5.5, 17.14], [-3.92, -1.66, 18.35], [-5.88, -0.61, 18.68], [-5.88, -4.17, 19.61], [-3.92, -1.2, 20.55], [-5.88, -0.15, 20.87], [-3.92, -2.83, 22.08], [-5.88, -1.79, 22.41], [-5.91, -5.31, 23.25], [-3.93, -2.39, 24.3], [-5.87, -1.3, 24.59], [-3.92, -3.96, 25.96], [-5.9, -2.91, 26.17], [-5.79, -6.4, 26.88], [-3.89, -3.29, 28.19], [-5.85, -2.26, 28.31], [-1.96, -4.95, 7.44], [-7.83, -3.99, 7.44], [-1.96, -0.76, 8.41], [-1.96, -4.24, 9.41], [-0.0, -3.19, 9.6], [-1.96, -5.87, 10.94], [-7.83, -4.78, 11.22], [-1.96, -1.81, 12.14], [-1.96, -5.37, 13.07], [-7.83, -4.32, 13.4], [0.0, -0.48, 14.61], [-7.83, -5.95, 14.94], [-1.96, -2.99, 15.88], [-7.83, -0.02, 16.81], [-7.83, -5.5, 17.14], [0.0, -1.66, 18.35], [-1.96, -0.61, 18.68], [-1.96, -4.17, 19.61], [-7.83, -1.2, 20.55], [-1.96, -0.15, 20.87], [0.0, -2.83, 22.08], [-1.96, -1.79, 22.41], [-1.97, -5.38, 23.5], [-7.82, -2.39, 24.28], [-1.96, -1.32, 24.58], [-7.8, -4.0, 25.85], [-1.91, -2.99, 26.07], [-1.94, -6.3, 27.6], [0.05, -3.49, 28.33], [-1.93, -2.18, 28.14], [-3.92, -11.46, 7.44], [-1.96, -10.51, 7.44], [-3.92, -7.28, 8.41], [-3.92, -10.75, 9.41], [-1.96, -9.71, 9.6], [-3.92, -12.39, 10.94], [-1.96, -11.3, 11.22], [-3.92, -8.33, 12.14], [-3.92, -11.88, 13.07], [-1.96, -10.84, 13.4], [-1.96, -7.0, 14.61], [-1.96, -12.47, 14.94], [-3.92, -9.51, 15.88], [-1.96, -6.54, 16.81], [-1.96, -12.02, 17.14], [-1.96, -8.18, 18.35], [-3.92, -7.13, 18.68], [-3.92, -10.68, 19.61], [-1.96, -7.72, 20.55], [-3.92, -6.67, 20.87], [-1.96, -9.35, 22.08], [-3.92, -8.31, 22.41], [-3.9, -11.84, 23.35], [-1.95, -8.88, 24.31], [-3.92, -7.79, 24.54], [-1.97, -10.46, 25.96], [-3.89, -9.37, 26.11], [-3.93, -12.96, 27.05], [-2.1, -9.81, 28.2], [-3.95, -8.67, 28.12], [-7.83, -11.46, 7.44], [-5.88, -10.51, 7.44], [-0.0, -7.28, 8.41], [-7.83, -10.75, 9.41], [-5.88, -9.71, 9.6], [-7.83, -12.39, 10.94], [-5.88, -11.3, 11.22], [-7.83, -8.33, 12.14], [-7.83, -11.88, 13.07], [-5.88, -10.84, 13.4], [-5.88, -7.0, 14.61], [-5.88, -12.47, 14.94], [-7.83, -9.51, 15.88], [-5.88, -6.54, 16.81], [-5.88, -12.02, 17.14], [-5.88, -8.18, 18.35], [-7.83, -7.13, 18.68], [-7.83, -10.68, 19.61], [-5.88, -7.72, 20.55], [-7.83, -6.67, 20.87], [-5.88, -9.35, 22.08], [-7.83, -8.31, 22.41], [-7.82, -11.85, 23.35], [-5.87, -8.9, 24.28], [-7.82, -7.85, 24.6], [-5.85, -10.48, 25.92], [-0.01, -9.44, 26.19], [-0.04, -12.97, 27.03], [-5.76, -9.79, 28.02], [-7.75, -8.92, 28.35], [-4.51, -6.05, 48.43], [-3.31, -11.26, 48.58], [-2.35, -9.75, 48.5], [-4.1, -8.23, 47.4], [-6.34, -11.62, 47.12], [-2.18, -5.74, 46.82], [-1.35, -10.03, 47.05], [-0.48, -10.21, 45.46], [-2.58, -6.97, 45.47], [-7.31, -8.69, 45.48], [-3.8, -5.57, 45.05], [-6.42, -7.11, 45.54], [-4.58, -10.4, 45.42], [-0.6, -5.81, 43.94], [-2.61, -9.06, 43.97], [-5.59, -10.58, 43.92], [-5.48, -7.34, 43.98], [-4.62, -7.62, 42.38], [-6.55, -10.91, 42.41], [-3.6, -6.1, 42.36], [-7.51, -9.36, 42.34], [-2.56, -11.11, 42.33], [-0.64, -7.81, 42.27], [-4.57, -9.72, 40.77], [-6.53, -6.45, 40.76], [-1.64, -8.08, 40.76], [-1.64, -11.35, 40.77], [-0.7, -11.59, 39.22], [-2.64, -8.36, 39.25], [-7.52, -10.07, 39.19], [-3.6, -6.81, 39.18], [-6.48, -8.56, 39.17], [-4.56, -11.77, 39.11], [-0.65, -7.17, 37.61], [-2.62, -10.41, 37.59], [-5.56, -5.53, 37.6], [-5.56, -8.79, 37.61], [-4.62, -9.03, 36.06], [-6.55, -5.8, 36.09], [-3.6, -7.51, 36.03], [-7.51, -10.77, 36.02], [-2.56, -6.0, 36.0], [-0.64, -9.22, 35.95], [-4.39, -11.06, 34.19], [-6.5, -7.89, 34.55], [-1.8, -9.13, 34.53], [-1.62, -6.27, 34.49], [-0.51, -6.49, 33.1], [-2.89, -9.25, 33.04], [-7.57, -11.3, 33.31], [-3.77, -7.74, 32.56], [-6.47, -9.84, 32.98], [-4.51, -6.2, 31.99], [-0.9, -8.38, 31.58], [-2.36, -11.97, 30.17], [-5.83, -6.68, 30.82], [-6.57, -10.51, 31.26], [-7.28, -7.08, 29.8], [-7.51, -5.29, 29.06], [-7.84, -10.54, 29.9], [-4.51, -12.57, 48.43], [-3.31, -4.75, 48.58], [-2.35, -3.23, 48.5], [-4.1, -1.71, 47.4], [-6.34, -5.11, 47.12], [-2.18, -12.25, 46.82], [-1.35, -3.51, 47.05], [-0.48, -3.69, 45.46], [-2.58, -0.45, 45.47], [-7.31, -2.17, 45.48], [-3.8, -12.08, 45.05], [-6.42, -0.59, 45.54], [-4.58, -3.88, 45.42], [-0.6, -12.33, 43.94], [-2.61, -2.54, 43.97], [-5.59, -4.06, 43.92], [-5.48, -0.82, 43.98], [-4.62, -1.1, 42.38], [-6.55, -4.4, 42.41], [-3.6, -12.62, 42.36], [-7.51, -2.84, 42.34], [-2.56, -4.59, 42.33], [-0.64, -1.29, 42.27], [-4.57, -3.2, 40.77], [-6.53, -12.97, 40.76], [-1.64, -1.56, 40.76], [-1.64, -4.83, 40.77], [-0.7, -5.07, 39.22], [-2.64, -1.84, 39.25], [-7.52, -3.55, 39.19], [-3.6, -0.29, 39.18], [-6.48, -2.04, 39.17], [-4.56, -5.26, 39.11], [-0.65, -0.65, 37.61], [-2.62, -3.89, 37.59], [-5.56, -12.05, 37.6], [-5.56, -2.28, 37.61], [-4.62, -2.51, 36.06], [-6.55, -12.32, 36.09], [-3.6, -0.99, 36.03], [-7.51, -4.25, 36.02], [-2.56, -12.52, 36.0], [-0.64, -2.7, 35.95], [-4.49, -4.62, 34.31], [-6.42, -1.34, 34.53], [-1.64, -2.94, 34.43], [-1.6, -12.8, 34.5], [-0.45, 0.09, 33.12], [-2.7, -3.16, 32.95], [-7.6, -4.84, 33.16], [-3.35, -1.43, 32.79], [-6.39, -3.5, 32.73], [-3.92, -12.78, 32.38], [-0.34, -1.84, 31.59], [-3.24, -4.32, 30.63], [-5.19, -0.26, 31.22], [-6.47, -4.41, 31.08], [-6.33, -0.92, 29.99], [-6.97, -12.22, 29.56], [-2.24, -1.53, 30.12]], "largest_force_eV_per_A": 0.049}, "notes_on_the_results": {"warnings": ["BaCu₂O₂'s bare levels, and so the dipole, are those of its partly filled plane, and may be far from a real surface's. So may the line-up, where the crystals hardly bond.", "The joined cell has rearranged, moving an atom of O in BaCu₂O₂ by 3.1 Å, and another search could end elsewhere.", "The crystals have begun to react or mix, and the values include that. These atoms have lost at least half of their shortest bonds to their own crystal, and are bonded to the other: 1 Cu of BaCu₂O₂ (from O to O) and 1 O of BaCu₂O₂ (from Cu to Tb)."]}, "run_times": ["structure search with the learned potential PET-MAD and D3 (240 atoms): 432 s on 16 vCPUs (AMD EPYC).", "r²SCAN+rVV10 potentials and edges of a bulk crystal in our DFT code, 2 runs (5 to 10 atoms): 6 to 7 s each on 16 vCPUs (AMD EPYC).", "HSE06 band edges of a bulk crystal in our DFT code (5 atoms): 41 s on 16 vCPUs (AMD EPYC).", "HSE06 band edges of a bulk crystal in our DFT code (10 atoms): 7 s on 16 vCPUs (AMD EPYC).", "r²SCAN+rVV10 relaxation of a slab in our DFT code, 3 runs (120 to 240 atoms): 180 to 2,351 s each on 16 vCPUs (Intel Xeon).", "r²SCAN+rVV10 single point of a slab in our DFT code (240 atoms): 562 s on 60 vCPUs (Intel Xeon).", "r²SCAN+rVV10 single point of a slab in our DFT code, 2 runs (120 atoms): 208 to 282 s each on 16 vCPUs (Intel Xeon)."]}